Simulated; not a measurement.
{"capacitor": "A film of polar (Pca2₁) HfO₂ (001), 8 cation planes thick, at the polar bulk's lattice, between Co-ended CoSi₂(001) electrodes, polarised upwards, with one O moved from the film's outermost layer into the electrode at the top face", "model": "It's a periodic stack at 0 K, which starts as one domain with abrupt, coherent interfaces, though the search may move their outermost anions. One slab of the electrode joins the film's top to the next image's bottom, which shorts the capacitor. The cell's area is 52.3 Å², each plane has 4 of the film's cations, and the electrodes are strained onto it. Unless a change is named, the film starts stoichiometric, with each face ending in half of a plane of O, one for each outermost cation. Polarisation is counted from the cubic fluorite's, with every O kept between its two planes of cations.", "method": "Plane-wave PAW DFT in VASP 6.6.1 at 520 eV, with 4 irreducible k-points, Gaussian smearing of 0.15 eV and no spin. For each face the learned potential PET-MAD proposed structures, from a basin-hopping search of the registry and the outermost atoms' places, at one orientation of the electrode. Where it found several low ones, they were ranked by three DFT steps each, in a film of 6 cation planes whose middle was held as in the bulk. The whole stack's atoms and its third cell vector were then relaxed in r²SCAN+rVV10, with PET-MAD proposing the steps. Every other method is a single point on that structure. In that relaxed stack PET-MAD tried 12 anions to take and 24 places for the atom. After three DFT steps its best starts had 0.12 eV, 0.25 eV and 0.00 eV over the one that was relaxed in r²SCAN+rVV10, as a neutral cell. The defect repeats every 52 Å² (1.9×10¹⁴ cm⁻²), with its nearest image 7.2 Å away. A defect can trade electrons with the electrodes, and a charged one is then a sheet of charge, which can cost more than a dilute one would. No atom enters or leaves the cell. Where atoms took each other's sites, the defect is given where it ended. The emptied site is carried with the cation planes beside it. The bands' shifts are those of the electrostatic potential at the cations. A barrier is the distance from the Fermi level to the film's band edge, extrapolated to its outermost cations along the straight line of the electrostatic potential at its middle's atoms, whose slope is the field. In a polar (001) fluorite that line is fitted with a tail from each face, which falls to 31% a plane, so its field is the one that the middle would have without the faces' distortions. r²SCAN+rVV10's edges are those of a crystal that repeats the film's middle, on a Γ-centred mesh and without spin–orbit coupling. A layer's offset is null where it lacks a fifth or more of the bulk's anions. The outermost layer has the O on both sides of the outermost cations.", "known_errors": "Against measurements of which electrode takes more oxygen from Hf₀.₅Zr₀.₅O₂, three of four pairs are in the right order, which just misses our mark. TiN rightly comes before RuO₂, Mo and Pt, but W wrongly comes after Pt, by 0.3 eV (9%). Faces of nearly the same energy can have very different barriers, and the search can miss a lower one. Between HfO₂, Hf₀.₅Zr₀.₅O₂ and ZrO₂ on one electrode, beyond the usual shift between those films, 30% of the barriers differed by over 0.25 eV (14% of their mean), and the worst by 2.5 eV, which can reverse the change on switching. So such a difference may come from the face that was found, and not from the film or electrode.", "numerical_checks": "The relaxation took 8 DFT points, and left a largest force of 0.024 eV/Å. A single point with spin ended with no moment over 0.05 µB.", "doubts": ["The electrode is strained by up to 5.6%."], "the_film's_bulk": {"lattice": "stress-free", "atoms_in_its_cell": 12, "that_cell's_r²SCAN+rVV10_edges_A": [5.221, 5.012, 5.035], "angles_deg": [90.0, 90.0, 90.0], "gaps_eV": {"r²SCAN+rVV10": 4.95, "PBEsol": 4.36, "LDA": 4.28, "RPBE": 4.54, "TASK": 5.82, "HSE06": 6.12}, "the_polar_phase's_r²SCAN+rVV10_polarisation_across_the_film_uC_per_cm2": 54.8, "its_PBEsol_optical_permittivity": 5.0}, "the_electrodes": {"crystal": "fluorite-type CoSi₂", "face": "Co-ended CoSi₂(001)", "r²SCAN+rVV10_bulk_a_b_c_A": [5.307, 5.307, 5.307], "principal_strains_to_fit_the_film_percent": [-1.6, -5.6], "atomic_planes": 7, "atoms_in_its_first_plane": {"Co": 4}}, "energy_to_make_it_eV": {"r²SCAN+rVV10": 3.48, "PBEsol": 3.2, "LDA": 3.24, "RPBE": 3.14, "the_methods_agree_in_sign": "yes", "PBEsol_on_a_finer_k-mesh": 3.22}, "without_the_defect": {"outcome": "It stays polar, with 123% of the bulk's polarisation across its middle.", "r²SCAN+rVV10_barriers_at_the_bottom_and_top_eV": {"for_electrons": [1.81, 3.42], "for_holes": [3.23, 1.62]}, "r²SCAN+rVV10_upward_field_MV_per_cm": 9.3}, "r²SCAN+rVV10_surroundings": {"the_emptied_site": {"height_above_the_bottom_cation_plane_A": 17.38, "its_nearest_atoms_before_A": "Co 1.91; Hf 2.01; Hf 2.06; Hf 2.47; O 2.54; O 2.55; O 2.60; O 2.61", "and_after_A": "Co 1.65; Hf 1.92; Hf 2.10; O 2.36; O 2.51; O 2.52; Hf 2.60; O 2.61"}, "the_moved_or_added_atom": {"height_above_the_bottom_cation_plane_A": 21.77, "its_nearest_atoms_A": "Si 1.69; Si 1.69; Co 1.86; Si 2.73; Co 2.75; Si 2.78; Si 2.85; Si 2.87", "Bader_charge_e": -1.58, "depth_past_the_electrode's_first_plane_of_metal_A": 2.73}, "electrons_that_the_electrode's_own_atoms_gain_at_the_bottom_and_top_by_Bader": [0.08, -0.84], "cation_planes_from_the_bottom": {"height_A": [0.0, 2.5, 5.02, 7.53, 10.04, 12.54, 15.01, 17.37], "cations'_offset_above_their_layer's_anions_A": [null, 0.34, 0.34, 0.34, 0.35, 0.36, 0.38, null], "that_offset_in_the_bulk_A": [0.29, 0.29, 0.29, 0.29, 0.29, 0.29, 0.29, 0.29], "states_at_the_Fermi_level_per_eV_and_cation": [0.055, 0.0039, 0.00033, 2.7e-05, 5.8e-05, 0.00072, 0.014, 0.15], "cations'_mean_Bader_charge_e": [2.6, 2.66, 2.66, 2.66, 2.66, 2.66, 2.66, 2.31], "that_offset_without_the_defect_A": [null, 0.34, 0.35, 0.35, 0.35, 0.36, 0.39, null], "the_defect's_shift_of_the_bands_against_the_Fermi_level_eV": [-0.05, -0.08, -0.12, -0.14, -0.16, -0.16, -0.11, 0.03]}}, "r²SCAN+rVV10_structure": {"formula": "O64Hf32Co16Si24", "cell_A": [[5.221, 5.012, 0.0], [-5.221, 5.012, 0.0], [0.039, -0.234, 29.917]], "only_these_atoms_are_printed": "those within 4.5 Å of the defect", "the_emptied_site_x_y_z_A": [-3.09, 6.78, 17.38], "atoms_x_y_z_A": "O -3.22 6.67 13.03; O 1.25 3.96 13.77; O -1.31 8.49 13.77; Hf 2.45 2.56 14.92; Hf 5.03 4.86 15.04; Hf -0.22 4.87 15.04; O 3.10 5.60 15.23; O 0.51 6.74 15.34; O 0.62 1.70 15.37; O -2.10 5.75 15.50; O 1.31 3.89 16.28; O -1.35 3.42 16.31; O -1.32 8.37 16.31; O -3.92 3.95 16.38; O -0.55 0.57 17.19; Hf 0.15 2.45 17.30; Hf 2.79 4.82 17.37; Hf 0.19 7.41 17.38; O -0.43 5.48 17.42; Hf -2.43 4.97 17.43; Co -5.16 5.05 18.91; Co 2.20 2.17 18.97; Co 2.61 7.27 19.12; Co -0.10 4.65 19.17; Si -1.39 8.51 19.89; Si 1.18 8.60 20.20; Si 1.48 5.77 20.28; Si -1.54 6.01 20.32; Si 3.89 5.97 20.47; Si 1.16 3.42 20.53; Si -4.03 6.00 20.55; Si -1.41 3.47 20.56; Co -0.42 7.63 21.72; O 0.92 6.33 21.77; Co 2.85 4.39 21.78; Co -2.80 4.72 21.90; Co -0.10 2.18 21.97; Si -1.49 6.01 23.25; Si -1.43 3.48 23.27; Si 1.25 3.41 23.29; Si 1.41 5.79 23.29; Si 3.85 5.92 23.30; Si 1.15 8.53 23.38; Si -1.38 8.45 23.53; Co -0.10 4.80 24.61; Co 2.47 7.17 24.65"}, "notes_on_the_results": {"doubts": ["At one face or both, the electrode's atoms moved by a median of up to 0.3 Å against the film, so the energy includes its sliding or rearranging."]}, "run_times": ["r²SCAN+rVV10 relaxation of the film's bulk crystal in VASP (12 atoms): 678 s on 32 vCPUs (AMD EPYC).", "r²SCAN+rVV10, PBEsol, LDA, RPBE, TASK band edges of the film's bulk crystal in VASP (12 atoms): 100 s on 32 vCPUs (AMD EPYC).", "HSE06 band edges of the film's bulk crystal in VASP (12 atoms): 1,671 s on 32 vCPUs (AMD EPYC).", "r²SCAN+rVV10 Berry phases and PBEsol optical permittivity of the film's bulk crystal in VASP (12 atoms): 1,045 s on 32 vCPUs (AMD EPYC).", "r²SCAN+rVV10 relaxation of an electrode's bulk crystal in VASP (12 atoms): 708 s on 16 vCPUs (AMD EPYC).", "search for an interface's structure with the learned potential PET-MAD, 2 runs (88 atoms): 402 to 797 s each on 32 vCPUs (AMD EPYC, Intel Xeon).", "first relaxation of a capacitor with the learned potential PET-MAD, 6 runs (112 to 136 atoms): 14 to 27 s each on 8 vCPUs (AMD EPYC).", "r²SCAN+rVV10 relaxation of a capacitor in VASP, with steps from PET-MAD, 10 runs (112 to 136 atoms): 2,721 to 6,162 s each on 32 vCPUs (AMD EPYC, Intel Xeon).", "search for a defect's site with the learned potential PET-MAD (136 atoms): 271 s on 32 vCPUs (AMD EPYC).", "r²SCAN+rVV10 single point of a capacitor in VASP, with Bader charges by critic2, 2 runs (136 atoms): 1,218 to 1,353 s each on 32 vCPUs (Intel Xeon).", "PBEsol, LDA, RPBE single points of a capacitor in VASP, 2 runs (136 atoms): 1,049 to 2,035 s each on 32 vCPUs (AMD EPYC, Intel Xeon).", "PBEsol single point of a capacitor in VASP, 2 runs (136 atoms): 1,096 to 1,330 s each on 32 vCPUs (Intel Xeon).", "r²SCAN+rVV10 single point of a capacitor with spin in VASP, 2 runs (136 atoms): 2,335 to 2,791 s each on 32 vCPUs (AMD EPYC, Intel Xeon).", "single points of a capacitor in VASP, with no result: 1,924 s on 32 vCPUs (AMD EPYC).", "r²SCAN+rVV10 band edges and Berry phase of a crystal that repeats the film's middle in VASP (12 atoms): 81 s on 32 vCPUs (Intel Xeon)."]}